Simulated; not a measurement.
{"title": "Ordered monolayers of R–PO(OH)₂ (R = biphenyl-4-yl) on bare TiN(100)", "method": "Plane-wave PAW DFT in VASP 6.6.1, at 0 K with no vibrations. rev-vdW-DF2 relaxed the structures, and r²SCAN+rVV10, optB88-vdW and BEEF-vdW are single points on those. The three vdW-DFs use VASP's recommended PAW datasets at 500 eV, and r²SCAN+rVV10 harder ones at 600 eV. The single points have real-space projectors, a dipole correction and on a metal a finer mesh of k-points than the relaxations. Smearing is Gaussian, of 0.15 eV on a metal and otherwise 0.03, and energies are extrapolated to none. At each density, rigid molecules with extended chains were packed from random starts, the learned potential PET-MAD-S with D3 relaxed and varied the best of those, and DFT relaxed the lowest few. The free molecule is the lowest of up to four conformers, with its chain extended. A second search on the potential began from the lowest arrangements of the heads and their protons that it had found with ethyl tails.", "known_errors": "This kind of calculation missed our marks against measured monolayers, each of which was compared at its measured density, or else at the one with the lowest energy per molecule. For 33 layers the change of work function was off by 0.5 to 0.6 eV (69 to 87%, by the functional), mostly too negative, which is about as poor as guessing one value. Only 8 of those were measured from a clean face, and there rev-vdW-DF2 was off by 0.4 eV (56%). The tilts of 22 were off by 23° (109%), mostly too large. The thicknesses of 13 were off by 18%, and the densities of 18 by 19%, both mostly too small. The energies are unchecked. A second, harder search of 55 random layers found a packing over 0.1 eV lower for 3 of them, by up to 0.3 eV (16%). It moved their changes of work function, which depend strongly on the packing, by about 0.14 eV (12%) on average, and by up to 1.6 eV. Finer k-points moved 16 layers' energies by at most 0.02 eV (0.3% on average). The layer is a perfect crystal with at most three molecules in its cell, on a flat face. So small a cell can space the heads unevenly, which overstates a layer's crowding. A real layer has disordered chains, domains and pinholes, and may rebuild the face, as thiolates do on Cu, Ag and Au by binding adatoms. The search started from the stated form of the head, with acidic protons free to move, so another form may be lower. No barrier to forming the layer, or to its falling apart, was calculated. The energies leave out the entropy that a gas loses on binding, and any solvent, so they don't by themselves say which density forms. ", "face": {"name": "bare TiN(100)", "made": "The slab was cut from the bulk crystal, with 4 atomic layers. The lowest 2 are held at the bulk's places. It keeps the lattice constants of r²SCAN+rVV10, and was relaxed again in each layer's own cell."}, "molecule": {"formula": "C₁₂H₁₁O₃P", "smiles": "OP(=O)(O)c1ccc(cc1)c1ccccc1", "R": "biphenyl-4-yl"}, "equation": "R–PO(OH)₂ → RPO₃H* + ½ H₂", "notation": "* marks what is on the face, and a negative energy is downhill from the clean face and the gas. A tilt is from the face's normal, and the thickness runs from the clean face's highest atom to each molecule's highest, both other than H, and is averaged over the cell's molecules. The change of work function is that of the vacuum level over the face, against that under the slab.", "layers": [{"molecules_per_nm²": 4.48, "area_per_molecule_Å²": 22.3, "molecules_in_the_cell": 2, "k_points": "4×10", "energy_of_the_equation_per_molecule_eV": {"rev-vdW-DF2": -3.57, "r²SCAN+rVV10": -3.96, "optB88-vdW": -4.05, "BEEF-vdW": -2.77}, "energy_per_area_in_rev-vdW-DF2_eV_per_nm²": -16.0, "change_of_work_function_eV": {"rev-vdW-DF2": -0.02, "r²SCAN+rVV10": 0.12, "optB88-vdW": 0.03, "BEEF-vdW": 0.13}, "work_function_of_the_clean_slab_eV": {"rev-vdW-DF2": 3.19, "r²SCAN+rVV10": 2.79, "optB88-vdW": 3.18, "BEEF-vdW": 3.14}, "tilt_of_each_tail_degrees": [25, 33], "thickness_Å": 10.7, "each_molecule's_bonds_to_the_face_Å": ["O–Ti 2.06, O–Ti 2.07", "O–Ti 2.04, O–Ti 2.10"], "packings_relaxed_with_the_potential": 236, "DFT's_other_packings_above_it_eV_per_molecule": [0.12, 0.15, 0.22]}, {"molecules_per_nm²": 3.74, "area_per_molecule_Å²": 26.8, "molecules_in_the_cell": 1, "k_points": "7×10", "energy_of_the_equation_per_molecule_eV": {"rev-vdW-DF2": -3.72, "r²SCAN+rVV10": -4.09, "optB88-vdW": -4.19, "BEEF-vdW": -3.18}, "energy_per_area_in_rev-vdW-DF2_eV_per_nm²": -13.9, "change_of_work_function_eV": {"rev-vdW-DF2": 0.16, "r²SCAN+rVV10": 0.29, "optB88-vdW": 0.19, "BEEF-vdW": 0.28}, "work_function_of_the_clean_slab_eV": {"rev-vdW-DF2": 3.2, "r²SCAN+rVV10": 2.79, "optB88-vdW": 3.2, "BEEF-vdW": 3.15}, "tilt_of_each_tail_degrees": [35], "thickness_Å": 10.1, "each_molecule's_bonds_to_the_face_Å": ["O–Ti 2.05, O–Ti 2.10"], "packings_relaxed_with_the_potential": 199, "DFT's_other_packings_above_it_eV_per_molecule": [0.03, 0.05]}, {"molecules_per_nm²": 3.2, "area_per_molecule_Å²": 31.2, "molecules_in_the_cell": 2, "k_points": "5×6", "energy_of_the_equation_per_molecule_eV": {"rev-vdW-DF2": -3.56, "r²SCAN+rVV10": -3.93, "optB88-vdW": -4.0, "BEEF-vdW": -3.2}, "energy_per_area_in_rev-vdW-DF2_eV_per_nm²": -11.4, "change_of_work_function_eV": {"rev-vdW-DF2": -0.36, "r²SCAN+rVV10": -0.24, "optB88-vdW": -0.31, "BEEF-vdW": -0.23}, "work_function_of_the_clean_slab_eV": {"rev-vdW-DF2": 3.19, "r²SCAN+rVV10": 2.79, "optB88-vdW": 3.19, "BEEF-vdW": 3.15}, "tilt_of_each_tail_degrees": [38, 40], "thickness_Å": 9.9, "each_molecule's_bonds_to_the_face_Å": ["O–Ti 2.04, O–Ti 2.07", "O–Ti 2.07, O–Ti 2.16"], "packings_relaxed_with_the_potential": 240, "DFT's_other_packings_above_it_eV_per_molecule": [0.03, 0.15]}], "between_the_densities": {"molecules_per_nm²_with_the_lowest_energy_per_molecule": {"rev-vdW-DF2": 3.74, "r²SCAN+rVV10": 3.74, "optB88-vdW": 3.74, "BEEF-vdW": 3.2}, "one_density_is_within_0.05_eV_of_the_lowest_in_every_method": true, "energy_of_each_added_molecule_eV": {"from 3.20 to 3.74 per nm²": {"rev-vdW-DF2": -4.7, "r²SCAN+rVV10": -5.1, "optB88-vdW": -5.3, "BEEF-vdW": -3.0}, "from 3.74 to 4.48 per nm²": {"rev-vdW-DF2": -2.8, "r²SCAN+rVV10": -3.3, "optB88-vdW": -3.4, "BEEF-vdW": -0.7}}, "note": "An added molecule's energy is a small difference between two layers, which magnifies their errors several times."}, "structure_of_one_layer": {"molecules_per_nm²": 4.48, "cell_Å": [[-0.0, 10.77, 0.0], [-4.142, -0.828, 0.0], [0.0, 0.0, 36.0]], "atoms_Å": ["Ti -0.41 2.07 1.00 held", "N -2.49 1.66 1.00 held", "Ti -2.49 1.66 3.11 held", "N -0.41 2.07 3.11 held", "Ti -0.42 2.08 5.22", "N -2.49 1.66 5.23", "Ti -2.49 1.66 7.22", "N -2.87 3.71 7.29", "Ti -2.90 3.73 1.00 held", "N -0.83 4.14 1.00 held", "Ti -0.83 4.14 3.11 held", "N -2.90 3.73 3.11 held", "Ti -2.90 3.75 5.22", "N -0.82 4.15 5.26", "Ti -0.81 4.12 7.39", "N -1.25 6.22 7.36", "Ti -3.73 7.87 1.00 held", "N -1.66 8.28 1.00 held", "Ti -1.66 8.28 3.11 held", "N -3.73 7.87 3.11 held", "Ti -3.73 7.86 5.24", "N -1.66 8.28 5.28", "Ti -1.67 8.30 7.42", "N -2.10 -0.40 7.29", "Ti -2.07 -0.41 1.00 held", "N 0.00 0.00 1.00 held", "Ti 0.00 0.00 3.11 held", "N -2.07 -0.41 3.11 held", "Ti -2.07 -0.44 5.22", "N -0.00 -0.00 5.24", "Ti -0.02 0.01 7.32", "N -0.41 2.07 7.33", "Ti -1.24 6.21 1.00 held", "N -3.31 5.80 1.00 held", "Ti -3.31 5.80 3.11 held", "N -1.24 6.21 3.11 held", "Ti -1.24 6.22 5.26", "N -3.31 5.80 5.27", "Ti -3.31 5.79 7.38", "N -3.73 7.86 7.33", "O -1.65 -2.13 9.46", "P -1.25 -0.86 10.20", "O -2.42 0.16 10.47", "O -0.18 -0.07 9.39", "C -0.61 -1.23 11.83", "C 0.52 -2.03 11.97", "C 1.00 -2.37 13.23", "C 0.37 -1.92 14.41", "C -0.78 -1.11 14.25", "C -1.26 -0.77 12.99", "C 0.89 -2.27 15.75", "C 0.32 -1.74 16.93", "C 0.81 -2.06 18.19", "C 1.88 -2.94 18.33", "C 2.47 -3.47 17.18", "C 1.99 -3.14 15.91", "H 0.83 0.63 10.07", "H 1.04 -2.38 11.08", "H 1.90 -2.98 13.28", "H -1.32 -0.75 15.12", "H -2.16 -0.15 12.90", "H -0.54 -1.07 16.86", "H 0.33 -1.63 19.07", "H 2.27 -3.19 19.31", "H 3.33 -4.15 17.26", "H 2.48 -3.57 15.04", "O -0.54 4.17 9.40", "P -0.09 5.35 10.27", "O -1.32 6.12 10.86", "O 0.79 6.35 9.47", "C 0.77 4.79 11.74", "C 0.38 5.30 12.99", "C 1.04 4.90 14.15", "C 2.11 3.99 14.11", "C 2.48 3.48 12.85", "C 1.82 3.87 11.68", "C 2.81 3.58 15.36", "C 3.95 2.76 15.33", "C 4.56 2.33 16.50", "C 4.06 2.72 17.75", "C 2.96 3.56 17.80", "C 2.34 3.98 16.62", "H 1.99 6.81 10.27", "H -0.45 6.00 13.05", "H 0.70 5.32 15.09", "H 3.30 2.78 12.75", "H 2.13 3.44 10.73", "H 4.38 2.45 14.37", "H 5.45 1.69 16.45", "H 4.55 2.38 18.66", "H 2.55 3.89 18.76", "H 1.45 4.61 16.70"]}, "run_times": ["rev-vdW-DF2 relaxation of a molecule in VASP, with the learned potential PET-MAD-S choosing the steps, 3 runs (27 atoms): 525 to 1,001 s each on 32 vCPUs (AMD EPYC).", "single points of a molecule in VASP, in rev-vdW-DF2, optB88-vdW, BEEF-vdW (27 atoms): 571 s on 32 vCPUs (AMD EPYC).", "single points of a molecule in VASP, in r²SCAN+rVV10 (27 atoms): 366 s on 32 vCPUs (AMD EPYC).", "rev-vdW-DF2 relaxation of a molecule in VASP, with the learned potential PET-MAD-S choosing the steps (2 atoms): 160 s on 8 vCPUs (AMD EPYC).", "single points of a molecule in VASP, in rev-vdW-DF2, optB88-vdW, BEEF-vdW (2 atoms): 206 s on 8 vCPUs (AMD EPYC).", "single points of a molecule in VASP, in r²SCAN+rVV10 (2 atoms): 183 s on 8 vCPUs (AMD EPYC).", "search over packings with the learned potential PET-MAD-S and D3, 12 runs (64 to 108 atoms): 311 to 1,215 s each on 32 vCPUs (AMD EPYC, Intel Xeon).", "rev-vdW-DF2 relaxation in VASP, with the learned potential PET-MAD-S choosing the steps, 9 runs (56 to 108 atoms): 1,779 to 4,005 s each on 32 vCPUs (AMD EPYC, Intel Xeon).", "rev-vdW-DF2 relaxation in VASP, with the learned potential PET-MAD-S choosing the steps, 8 runs (24 to 50 atoms): 986 to 2,972 s each on 16 vCPUs (AMD EPYC, Intel Xeon).", "single points in VASP, in rev-vdW-DF2, optB88-vdW, BEEF-vdW, 4 runs (56 to 108 atoms): 2,566 to 4,236 s each on 32 vCPUs (AMD EPYC).", "single points in VASP, in rev-vdW-DF2, optB88-vdW, BEEF-vdW, 4 runs (24 to 50 atoms): 2,056 to 4,457 s each on 16 vCPUs (AMD EPYC).", "single points in VASP, in r²SCAN+rVV10, 6 runs (24 to 108 atoms): 2,688 to 11,643 s each on 32 vCPUs (AMD EPYC, Intel Xeon).", "single points in VASP, in rev-vdW-DF2, with spin, 2 runs (92 to 108 atoms): 1,249 to 2,627 s each on 32 vCPUs (AMD EPYC).", "search over packings with the learned potential PET-MAD-S and D3, 6 runs (36 to 50 atoms): 160 to 492 s each on 16 vCPUs (AMD EPYC, Intel Xeon).", "single points in VASP, in rev-vdW-DF2, with spin (50 atoms): 1,335 s on 16 vCPUs (AMD EPYC)."]}